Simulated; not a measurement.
{"material": "amorphous Ge₃₈Sb₁₄Te₃₂.₂S₁₅.₈", "family": "chalcogenide glasses", "design": {"Ge": 38, "As": 0, "Sb": 14, "Si": 0, "Ga": 0, "chalcogens": {"Te": 67, "S": 33}}, "nominal_atomic_percent": {"Ge": 38, "Sb": 14, "Te": 32.16, "S": 15.84}, "method": "One small cell of this glass, which a learned potential quenched from the melt. r²SCAN-D3 in the DFT code relaxed the atoms without spin, in a cell whose volume the potential had set, and HSE06 was run on the result. A gap lies between a cell's highest filled and lowest empty levels at Γ. The gap without tail states leaves about four orbitals per hundred atoms out of each band. The formation energy is from the elements' crystals, with no correction. The quench is many orders of magnitude faster than any real melt's, and the glass has no hydrogen or pores, so a deposited film may be denser or lighter. This composition may crystallise or unmix when it is really melted. In tests r²SCAN-D3 lowered the potential's resting cells by 20 to 75 meV/atom, so the potential's structures are approximate.", "check_against_measurements": "None of these values has been checked against measurements.", "atoms_in_the_cell": {"Ge": 29, "S": 12, "Sb": 10, "Te": 25}, "shows_crystalline_order": false, "formation_energy_ev_per_atom": -0.004, "r2scan_gap_ev": 0.439, "r2scan_gap_without_tail_states_ev": 1.185, "hse06_gap_ev": 0.66, "hse06_gap_without_tail_states_ev": 1.477, "relaxation": {"converged": true, "steps": 31, "energy_change_ev": -2.527, "largest_force_left_ev_per_angstrom": 0.038}, "structure_from_the_learned_potential": {"cubic_cell_side_angstrom": 13.123, "positions_angstrom": {"Ge": [[1.25, 1.713, 5.486], [7.135, 4.758, 12.272], [8.312, 11.977, 12.149], [8.194, 12.19, 6.257], [5.646, 1.881, 10.4], [10.677, 12.674, 11.889], [8.79, 1.588, 1.722], [10.759, 5.349, 5.784], [4.504, 11.43, 10.673], [4.52, 4.545, 5.53], [1.728, 2.984, 9.093], [2.327, 9.201, 0.075], [10.052, 4.813, 2.203], [10.609, 12.02, 9.4], [11.188, 5.277, 10.659], [5.068, 12.557, 1.508], [1.235, 10.985, 3.022], [11.722, 2.081, 8.782], [2.518, 5.571, 9.135], [8.411, 0.125, 3.952], [3.627, 3.143, 2.357], [7.13, 11.551, 2.61], [3.253, 12.11, 5.64], [9.398, 8.672, 10.649], [2.683, 6.959, 3.315], [3.469, 6.808, 5.751], [11.761, 11.007, 0.347], [6.901, 3.78, 4.586], [4.206, 7.554, 9.386]], "S": [[0.241, 3.074, 7.241], [2.912, 12.594, 3.451], [11.533, 9.837, 10.482], [0.003, 2.589, 10.569], [5.0, 3.68, 12.022], [2.753, 9.096, 2.479], [1.722, 6.421, 7.148], [2.648, 3.62, 4.491], [12.6, 12.864, 8.599], [7.929, 3.691, 2.084], [2.935, 0.844, 6.846], [8.26, 3.788, 10.433]], "Sb": [[5.711, 10.981, 6.391], [0.303, 5.863, 2.579], [12.096, 12.417, 6.05], [12.765, 1.471, 1.955], [3.663, 5.786, 12.619], [7.418, 5.166, 8.577], [10.606, 8.798, 3.379], [12.736, 8.441, 8.751], [8.37, 0.504, 8.502], [12.183, 8.094, 0.967]], "Te": [[1.527, 3.882, 0.643], [10.11, 10.391, 6.652], [6.864, 0.876, 13.015], [11.342, 3.039, 3.909], [10.201, 6.899, 8.583], [8.917, 6.518, 4.103], [0.509, 6.689, 10.832], [6.303, 9.587, 4.074], [3.324, 0.609, 10.839], [8.697, 3.344, 6.683], [7.11, 11.258, 9.823], [4.819, 3.692, 8.029], [4.805, 5.753, 2.148], [4.875, 10.32, 13.044], [8.444, 10.062, 0.837], [10.825, 2.058, 13.014], [10.019, 6.817, 12.698], [6.0, 1.245, 4.42], [12.58, 7.552, 5.02], [5.553, 7.857, 7.129], [2.793, 9.793, 9.549], [1.199, 11.732, 0.165], [11.323, 12.133, 2.826], [1.133, 10.525, 6.006], [6.15, 7.251, 11.18]]}}, "structure_relaxed_by_dft": {"cubic_cell_side_angstrom": 13.123, "positions_angstrom": {"Ge": [[1.316, 1.735, 5.198], [6.569, 5.01, 12.216], [8.521, 12.01, 12.159], [7.547, 0.138, 6.171], [5.773, 1.904, 10.139], [10.975, 12.684, 12.128], [8.554, 1.643, 1.517], [10.551, 5.565, 5.803], [4.8, 11.187, 10.705], [4.644, 4.322, 5.555], [1.681, 2.894, 9.123], [2.378, 9.307, 12.872], [10.076, 4.725, 2.25], [10.925, 11.971, 9.633], [11.395, 5.201, 10.693], [4.883, 12.662, 1.38], [1.409, 10.459, 3.045], [11.84, 1.838, 8.246], [2.246, 5.486, 9.188], [8.585, 0.252, 3.709], [3.704, 2.999, 2.183], [7.023, 11.721, 2.576], [3.425, 11.986, 5.598], [9.688, 8.709, 10.916], [2.625, 6.83, 3.358], [3.338, 6.38, 5.765], [11.776, 10.994, 0.693], [7.059, 3.984, 4.601], [4.025, 7.339, 9.409]], "S": [[0.459, 3.016, 7.013], [2.913, 12.283, 3.434], [11.779, 9.852, 10.5], [12.705, 2.883, 10.164], [4.431, 4.109, 11.635], [3.133, 8.88, 2.582], [1.57, 6.285, 7.136], [2.772, 3.452, 4.346], [13.019, 12.782, 8.83], [8.009, 3.828, 1.703], [2.769, 0.716, 6.639], [7.904, 4.068, 10.513]], "Sb": [[5.845, 11.226, 6.506], [0.297, 5.557, 2.665], [12.755, 12.134, 6.338], [12.606, 1.732, 2.63], [3.202, 5.893, 12.791], [7.014, 5.305, 8.598], [10.838, 8.794, 3.421], [12.255, 8.652, 8.191], [7.899, 0.862, 8.747], [12.464, 7.964, 1.127]], "Te": [[1.453, 3.871, 0.62], [10.53, 10.481, 6.737], [6.794, 0.816, 12.699], [10.766, 2.917, 4.402], [10.107, 6.858, 8.694], [8.892, 6.65, 3.807], [0.479, 6.773, 10.768], [6.633, 9.763, 4.299], [3.62, 0.261, 10.115], [8.508, 3.468, 6.94], [7.381, 11.172, 9.802], [4.673, 3.582, 8.135], [4.71, 5.603, 2.197], [4.959, 10.277, 0.046], [8.388, 10.159, 0.868], [10.762, 2.004, 0.013], [10.276, 6.82, 12.914], [6.083, 1.474, 4.286], [12.569, 7.451, 5.147], [5.023, 7.912, 7.024], [2.803, 9.647, 9.908], [1.294, 11.677, 0.334], [11.523, 12.245, 3.076], [1.649, 10.142, 6.251], [6.158, 7.45, 10.925]]}}, "run_times": ["a learned potential's quench at 0.5 K/ps in LAMMPS, 4 melts to a run, 4 runs (399 to 401 atoms): 6,459 to 6,501 s each on 4 vCPUs (AMD EPYC).", "a learned potential's quench of 6 small cells in LAMMPS (82 atoms): 160 s on 4 vCPUs (AMD EPYC).", "r²SCAN-D3 relaxation, 6 runs (76 to 82 atoms): 86 to 414 s each on 16 vCPUs (AMD EPYC, Intel Xeon).", "r²SCAN-D3 single point, 6 runs (76 to 82 atoms): 9 to 20 s each on 16 vCPUs (AMD EPYC, Intel Xeon).", "HSE06 single point, 6 runs (76 to 82 atoms): 24 to 40 s each on 16 vCPUs (AMD EPYC, Intel Xeon)."]}